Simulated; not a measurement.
{"material": "I4/mmm TaNi₂(001) on R-3c AlF₃(01-12)", "family": "metals on semiconductors and insulators", "design": {"substrate": "AlF3", "film": "TaNi2", "fit": 1}, "method": "One abrupt interface between two stoichiometric slabs in vacuum, at 0 K, with the film strained to the substrate. Indices are on the axes of each space group's standard setting. Each crystal was relaxed beforehand in r²SCAN+rVV10 in VASP. The learned potential PET-MAD ranked its faces and endings, and with D3 chose the arrangement, and but for magnetic metals and some other magnets set the film's thinning and inner displacements and each slab's far face, which DFT holds as they are. r²SCAN+rVV10 in our DFT code (PAW, 480 eV, dipole correction) relaxed up to 6 Å on each side of the interface, and the same atoms of each slab alone, for up to three pairs of endings. The values are those of the pair with the highest work of separation less the cost of its two cuts, which is the potential's less what the bare slabs gain in DFT. Band edges are those of the unstrained bulk crystals in HSE06, plus any spin–orbit shift from r²SCAN in VASP, lined up by the atoms' potentials in each slab's middle, and followed to the interface along any field there.", "check_against_measurements": {"summary": "The barriers were compared with published measurements on 249 pairs, whatever face was measured and with a pair's two barriers related by its measured gap, and were 0.45 eV off for electrons and 0.53 for holes (root mean square), with the largest misses on wide gaps. Their differences between two substrates under one metal beat predicting none, though for electrons only narrowly without the gaps of over 5 eV, but those between two metals on one substrate didn't: they were 0.44 eV off against 0.38, though 70% of those measured at 0.2 eV or more had the right sign. The works were compared with those of 62 pairs, mostly from liquid drops on ceramics or glass and then raised by 28% (the median by which the solid metals' calculated surface energies exceed their liquids' measured surface tensions), and were 0.76 J/m² too high on average, most of all on nitrides, SiC and diamond, and their differences were worse than predicting none (1.04 against 0.54 J/m²). The dipole is unchecked. Where two metals' barriers were calculated to differ by 0.65 eV or more, the measured difference was typically a third of that, so a ranking of metals is the calculation's, and may not hold in real contacts. The 25 electron barriers that were calculated at 0.6 eV or less, with 1.5 eV or more for holes, were 0.5 eV too low on average. About a fifth of the library was added after this comparison: most of its magnets, ordered alloys and semimetals, every crystal of over 24 atoms, and those with Pr, Nd or a noble gas. Eleven electron barriers with those metals, seven of them Cr's, were then 0.77 eV off, or 0.43 without Cr on BN, which was 2.2 eV too low. Three more were stopped unfinished.", "properties": {"electron barrier": {"bar": "missed, with an error in a change of substrate of 0.63 eV, against a bar of 0.40 and 1.31 for predicting no change", "least_change_taken_as_resolved": "0.65 eV"}, "hole barrier": {"bar": "missed, with an error in a change of substrate of 0.80 eV, against a bar of 0.40 and 1.71 for predicting no change", "least_change_taken_as_resolved": "0.8 eV"}}, "failed": {"a barrier's change between two metals on one substrate": "an error of 0.44 eV, against a bar of 0.40 and 0.38 for predicting no change", "work of separation": "an error in a change of 1.04 J/m², against a bar of 0.45 and 0.54 for predicting no change"}}, "known_limit": "Against measurements of liquid metals on crystals with a gap, this method's works of separation did worse than predicting no change. They are those of ideal, clean faces, and can be many times the measured ones, above all on diamond, SiC and nitrides. Our DFT code often warns that a k-mesh, which is shifted off Γ, lacks the crystal's symmetry. For 107 bulk crystals with that warning, the HSE06 gaps were within 0.1 eV of VASP's. Its effect on the slabs is untested.", "warnings": ["Nothing tests how far the two crystals would react in time, or whether this interface could be grown. Other faces, endings or oxygen contents can give very different values."], "caution": "Some of these results are doubtful; see the notes after them.", "substrate": {"formula": "AlF3", "space_group": "R-3c", "lattice_lengths_A": [4.795, 4.795, 12.48], "face": "(01-12)", "cells_in_the_ending": 1, "outer_planes_before_relaxing": "F, F₂ at 1.4 Å, Al₂ at 1.7 Å, F₂ at 2.1 Å (the cut goes through a plane of F₂, and leaves it partly filled, with F)", "on_the_relaxed_bare_face": "each element's outermost atom lies at a depth of 0.0 Å for F and 1.6 Å for Al", "hse06_gap_eV": 10.75, "r2scan_rvv10_gap_without_spin_orbit_coupling_eV": 9.22, "spin_orbit_coupling_included": false, "bare_ionisation_energy_eV": 13.55, "bare_electron_affinity_eV": 2.81}, "film": {"formula": "TaNi2", "space_group": "I4/mmm", "lattice_lengths_A": [3.135, 3.135, 7.807], "face": "(001)", "cells_in_the_ending": 1, "outer_planes_before_relaxing": "Ni, Ta at 1.3 Å, Ni at 2.6 Å", "on_the_relaxed_bare_face": "each element's outermost atom lies at a depth of 0.0 Å for Ni and 1.3 Å for Ta", "note": "The lattice lengths are the unstrained crystal's, and the bare levels the strained film's.", "bare_work_function_eV": 5.23}, "fit": "5 cells of TaNi₂(001) on 2 of AlF₃(01-12), with [120] along [20-2-1], in 47.9 Å² and 141 atoms; the film is strained by +0.8% and −3.3% in the plane and +1.1% along its normal", "values": {"electron_barrier_eV": 3.44, "hole_barrier_eV": 7.31, "work_of_separation_J_per_m2": 0.59, "shortest_distance_across_A": 1.92, "interface_dipole_eV": -1.02}, "standard_errors": {}, "definitions": {"electron_barrier_eV": "The substrate's conduction edge less the Fermi level.", "hole_barrier_eV": "The Fermi level less the substrate's valence edge.", "work_of_separation_J_per_m2": "The energy to part the interface into two relaxed slabs, with the film still strained.", "shortest_distance_across_A": "The shortest distance between an atom of the substrate and one of the film.", "interface_dipole_eV": "How far joining raises the film's levels against the substrate's, from where a common vacuum level puts them."}, "search": ["the learned potential PET-MAD, with D3's dispersion, relaxed 32 placings, and has a work of separation of 0.78 J/m² for this one", "AlF₃ ends, before relaxing and in one cell of its face, in F, F₂ at 1.4 Å, Al₂ at 1.7 Å, F₂ at 2.1 Å (the cut goes through a plane of F₂, and leaves it partly filled, with F)", "TaNi₂ ends, before relaxing and in one cell of its face, in Ni, Ta at 1.3 Å, Ni at 2.6 Å"], "other_endings": [], "bonding": "shortest distance across 1.92 Å (Ni–F, the film's atom first); contacts within 1.17 times their covalent radii and 0.7 Å of both atoms' shortest: Ni–F 2.1 per nm² at 1.92 Å, Ta–F 2.1 per nm² at 2.26 Å", "structure": {"cell_A": [[4.795, 4.997, 0.0], [-4.795, 4.997, 0.0], [0.0, 0.0, 46.08]], "symbols": "F F F Al Al F F F F F F Al Al F F F F F F Al Al F F F F F F Al Al F F F F F F Al Al F F F F F F Al Al F F F F F F Al Al F F F F F F Al Al F F F F F F Al Al F F F F F F Al Al F F F F F F Al Al F F F F F F Al Al F F F Ni Ta Ni Ni Ta Ni Ni Ta Ni Ni Ta Ni Ni Ta Ni Ni Ta Ni Ni Ta Ni Ni Ta Ni Ni Ta Ni Ni Ta Ni Ni Ta Ni Ni Ta Ni Ni Ta Ni Ni Ta Ni Ni Ta Ni", "substrate_atoms": 96, "positions_from_the_learned_potential_A": [[-0.48, 6.12, 6.5], [1.52, 2.05, 7.88], [1.11, 4.5, 7.83], [0.03, 5.98, 8.09], [2.39, 3.46, 8.43], [3.43, 4.88, 8.55], [-0.94, 7.48, 8.6], [1.85, 3.39, 10.08], [0.47, 0.88, 9.94], [3.83, 4.3, 11.38], [-1.44, 6.81, 11.38], [2.4, 3.29, 11.78], [0.01, 5.79, 11.7], [0.96, 2.27, 12.1], [1.44, 4.77, 12.1], [-0.48, 5.69, 13.48], [2.88, 3.19, 13.48], [1.44, 1.61, 14.85], [0.96, 4.11, 14.85], [-0.0, 5.59, 15.2], [2.4, 3.09, 15.2], [3.35, 4.57, 15.55], [-0.96, 7.07, 15.55], [1.91, 2.99, 16.93], [-4.31, 5.49, 16.93], [-0.96, 8.91, 18.31], [-1.44, 6.41, 18.31], [2.4, 2.89, 18.66], [-0.0, 5.39, 18.66], [0.96, 1.88, 19.01], [1.44, 4.38, 19.01], [-0.48, 5.29, 20.39], [-1.91, 7.79, 20.39], [-3.33, 6.2, 21.8], [0.97, 3.69, 21.8], [0.01, 5.19, 22.07], [2.42, 2.68, 22.12], [3.37, 4.16, 22.52], [-0.94, 6.66, 22.51], [1.94, 2.58, 23.94], [-4.24, 5.06, 23.81], [-1.0, 8.53, 25.43], [-1.43, 5.97, 25.35], [2.33, 2.47, 25.69], [0.02, 9.97, 25.44], [0.86, 1.41, 26.0], [1.32, 3.96, 26.06], [-2.04, 7.31, 27.35], [-0.48, 1.12, 6.5], [1.52, 7.04, 7.88], [-3.69, 4.5, 7.83], [0.03, 0.99, 8.09], [-2.4, 3.46, 8.43], [-1.37, 4.88, 8.55], [-0.94, 2.48, 8.6], [-2.94, 3.39, 10.08], [0.47, 5.88, 9.94], [-0.96, 4.3, 11.38], [-1.44, 1.81, 11.38], [-2.39, 3.29, 11.78], [0.01, 0.79, 11.7], [0.96, 7.27, 12.1], [-3.35, 4.77, 12.1], [-0.48, 0.69, 13.48], [-1.91, 3.19, 13.48], [1.44, 6.61, 14.85], [-3.84, 4.11, 14.85], [-0.0, 0.59, 15.2], [-2.4, 3.09, 15.2], [-1.44, 4.57, 15.55], [-0.96, 2.07, 15.55], [1.91, 7.99, 16.93], [0.48, 5.49, 16.93], [-0.96, 3.91, 18.31], [3.35, 6.41, 18.31], [-2.4, 2.89, 18.66], [-0.0, 0.4, 18.66], [0.96, 6.87, 19.01], [-3.35, 4.38, 19.01], [4.31, 5.29, 20.39], [-1.91, 2.8, 20.39], [1.47, 6.2, 21.77], [0.96, 8.69, 21.79], [0.01, 0.19, 22.07], [-2.38, 2.69, 22.11], [-1.41, 4.17, 22.51], [-0.94, 1.66, 22.51], [1.92, 7.58, 23.91], [0.58, 5.12, 23.81], [-0.97, 3.57, 25.23], [3.34, 5.94, 25.28], [-2.39, 2.49, 25.65], [0.05, 5.01, 25.44], [0.94, 6.42, 26.04], [-3.44, 3.97, 26.04], [-1.77, 2.45, 27.25], [0.92, 8.93, 39.58], [-0.03, 0.93, 38.32], [0.93, 8.93, 36.95], [-0.03, 0.94, 35.67], [0.93, 8.93, 34.36], [1.89, 6.94, 33.04], [0.94, 8.93, 31.78], [-0.03, 0.94, 30.42], [0.9, 8.98, 29.15], [-0.99, 2.93, 39.58], [-1.95, 4.93, 38.32], [-0.99, 2.94, 36.95], [-1.95, 4.93, 35.67], [-0.99, 2.93, 34.36], [-0.03, 0.95, 33.03], [-1.01, 2.94, 31.74], [-1.95, 4.93, 30.44], [-1.01, 2.96, 29.11], [-0.03, 5.93, 39.58], [-0.99, 7.93, 38.32], [-0.03, 5.93, 36.95], [-0.99, 7.93, 35.67], [-0.03, 5.93, 34.36], [0.92, 3.92, 33.03], [-0.02, 5.93, 31.78], [-0.96, 7.95, 30.43], [-0.03, 5.87, 29.15], [2.84, 4.93, 39.58], [1.88, 6.93, 38.32], [2.85, 4.93, 36.95], [1.89, 6.93, 35.67], [2.85, 4.93, 34.36], [-0.99, 7.94, 33.04], [2.84, 4.94, 31.78], [1.87, 6.92, 30.42], [2.88, 4.93, 29.14], [-2.91, 6.93, 39.58], [0.93, 3.93, 38.32], [-2.91, 6.93, 36.95], [0.93, 3.94, 35.67], [-2.91, 6.93, 34.36], [-1.95, 4.94, 33.04], [-2.89, 6.93, 31.74], [0.93, 3.94, 30.41], [-2.89, 6.93, 29.14]], "relaxed_positions_A": [[-0.48, 6.12, 6.5], [1.52, 2.05, 7.88], [1.11, 4.5, 7.83], [0.03, 5.98, 8.09], [2.39, 3.46, 8.43], [3.43, 4.88, 8.55], [-0.94, 7.48, 8.6], [1.85, 3.39, 10.08], [0.47, 0.88, 9.94], [3.83, 4.3, 11.38], [-1.44, 6.81, 11.38], [2.4, 3.29, 11.78], [0.01, 5.79, 11.7], [0.96, 2.27, 12.1], [1.44, 4.77, 12.1], [-0.48, 5.69, 13.48], [2.88, 3.19, 13.48], [1.44, 1.61, 14.85], [0.96, 4.11, 14.85], [0.0, 5.59, 15.2], [2.4, 3.09, 15.2], [3.35, 4.57, 15.55], [-0.96, 7.07, 15.55], [1.91, 2.99, 16.93], [-4.31, 5.49, 16.93], [-0.96, 8.91, 18.31], [-1.44, 6.41, 18.31], [2.4, 2.89, 18.66], [0.0, 5.39, 18.66], [0.96, 1.88, 19.01], [1.44, 4.38, 19.01], [-0.48, 5.29, 20.39], [-1.91, 7.79, 20.39], [-3.35, 6.2, 21.76], [0.94, 3.71, 21.75], [-0.01, 5.19, 22.13], [2.39, 2.7, 22.1], [3.33, 4.19, 22.46], [-0.96, 6.67, 22.47], [1.89, 2.58, 23.81], [-4.34, 5.16, 23.87], [-0.94, 8.55, 25.15], [-1.47, 5.94, 25.15], [2.42, 2.49, 25.49], [-0.02, 10.02, 25.64], [0.95, 1.51, 25.9], [1.45, 3.97, 25.9], [-1.72, 7.37, 27.09], [-0.48, 1.12, 6.5], [1.52, 7.04, 7.88], [-3.69, 4.5, 7.83], [0.03, 0.99, 8.09], [-2.4, 3.46, 8.43], [-1.37, 4.88, 8.55], [-0.94, 2.48, 8.6], [-2.94, 3.39, 10.08], [0.47, 5.88, 9.94], [-0.96, 4.3, 11.38], [-1.44, 1.81, 11.38], [-2.39, 3.29, 11.78], [0.01, 0.79, 11.7], [0.96, 7.27, 12.1], [-3.35, 4.77, 12.1], [-0.48, 0.69, 13.48], [-1.91, 3.19, 13.48], [1.44, 6.61, 14.85], [-3.84, 4.11, 14.85], [0.0, 0.59, 15.2], [-2.4, 3.09, 15.2], [-1.44, 4.57, 15.55], [-0.96, 2.07, 15.55], [1.91, 7.99, 16.93], [0.48, 5.49, 16.93], [-0.96, 3.91, 18.31], [3.35, 6.41, 18.31], [-2.4, 2.89, 18.66], [0.0, 0.4, 18.66], [0.96, 6.87, 19.01], [-3.35, 4.38, 19.01], [4.31, 5.29, 20.39], [-1.91, 2.8, 20.39], [1.44, 6.21, 21.79], [0.95, 8.71, 21.79], [-0.01, 0.2, 22.13], [-2.4, 2.7, 22.12], [-1.46, 4.19, 22.47], [-0.96, 1.69, 22.47], [1.93, 7.58, 23.87], [0.45, 5.05, 23.87], [-0.97, 3.46, 25.37], [3.31, 6.01, 25.36], [-2.46, 2.49, 25.61], [-0.02, 4.96, 25.64], [0.86, 6.5, 25.9], [-3.38, 4.0, 25.92], [-2.18, 2.39, 27.38], [1.12, 9.48, 39.01], [0.16, 1.49, 37.75], [1.12, 9.49, 36.38], [0.16, 1.49, 35.11], [1.12, 9.49, 33.79], [2.09, 7.47, 32.45], [1.17, 9.41, 31.16], [0.15, 1.49, 29.92], [0.95, 9.67, 28.51], [-0.8, 3.49, 39.01], [-1.76, 5.49, 37.75], [-0.79, 3.49, 36.38], [-1.75, 5.49, 35.11], [-0.79, 3.49, 33.79], [0.18, 1.47, 32.46], [-0.87, 3.45, 31.14], [-1.76, 5.47, 29.91], [-0.66, 3.72, 28.51], [0.16, 6.48, 39.01], [-0.8, 8.48, 37.75], [0.16, 6.49, 36.38], [-0.79, 8.49, 35.11], [0.17, 6.49, 33.79], [1.09, 4.49, 32.45], [0.23, 6.54, 31.12], [-0.77, 8.49, 29.88], [0.05, 6.2, 28.47], [3.04, 5.49, 39.01], [2.08, 7.48, 37.75], [3.04, 5.49, 36.38], [2.08, 7.49, 35.11], [3.04, 5.49, 33.79], [-0.8, 8.51, 32.45], [3.01, 5.54, 31.16], [2.09, 7.48, 29.58], [3.25, 5.33, 28.51], [-2.72, 7.48, 39.01], [1.12, 4.49, 37.75], [-2.71, 7.49, 36.38], [1.12, 4.49, 35.11], [-2.71, 7.49, 33.79], [-1.73, 5.51, 32.45], [-2.71, 7.5, 31.2], [1.12, 4.5, 29.89], [-2.77, 7.48, 28.69]], "largest_force_eV_per_A": 0.11}, "notes_on_the_results": {"warnings": ["AlF₃'s bare levels, and so the dipole, are those of its partly filled plane, and may be far from a real surface's. So may the line-up, where the crystals hardly bond."]}, "run_times": ["structure search with the learned potential PET-MAD and D3 (141 atoms): 591 s on 16 vCPUs (AMD EPYC).", "r²SCAN+rVV10 potentials and edges of a bulk crystal in our DFT code (8 atoms): 9 s on 16 vCPUs (AMD EPYC).", "HSE06 band edges of a bulk crystal in our DFT code (8 atoms): 10 s on 16 vCPUs (Intel Xeon).", "r²SCAN+rVV10 relaxation of a slab in our DFT code, 5 runs (45 to 141 atoms): 38 to 1,032 s each on 16 vCPUs (AMD EPYC, Intel Xeon).", "r²SCAN+rVV10 single point of a slab in our DFT code, 3 runs (45 to 141 atoms): 34 to 353 s each on 16 vCPUs (AMD EPYC)."]}